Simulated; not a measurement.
{"formula": "Fr2GaAlSe4", "space_group": "C2", "property": "relaxed structure and formation energy", "method": {"name": "r²SCAN+rVV10", "program": "dft", "known_error": "On compounds with a large volume per atom in our tests, it missed measured formation enthalpies by 0.06 eV per atom and volumes by 1.7% on average."}, "notes": ["A learned potential took the relaxation's first steps, and DFT finished it. No distortion of lower symmetry was looked for, except any that an order of spins or orbitals brings, so the crystal may be unstable against one.", "The values with spin–orbit coupling rest on a further run, with no atom moved. All the others leave it out.", "The hull is built from a list of measured and predicted phases of these elements, in the same method. Most of those were relaxed by a learned potential and then loosely by DFT, which in a few left the potential's cell as it was.", "A label such as Fr1 counts that element's sites, in the structure's order.", "Our list of phases has no other structure of this formula, so none was compared.", "Nearly all the compounds of Fr from which the hull is built are copies of like elements' compounds, so a missing competing phase is likelier than usual.", "Francium has no stable isotope, so this crystal is radioactive.", "The gap in r²SCAN+rVV10 is typically 20 to 30% too narrow, by our tests."], "structure": {"cell": {"a": 7.674, "b": 12.782, "c": 6.119, "beta": 113.32}, "sites": [["Fr", "2a", 0, 0, 0], ["Fr", "2b", 0, 0.2859, 0.5], ["Ga", "2a", 0, 0.641, 0], ["Al", "2b", 0, 0.6453, 0.5], ["Se", "4c", 0.1845, 0.5396, 0.3472], ["Se", "4c", 0.1838, 0.7471, 0.8427]], "relaxed_in": "r²SCAN+rVV10", "before_relaxation": {"source": "a guess, made by putting other elements into another crystal's structure, with its cell estimated from like compounds, by learned potentials and a fit to DFT's volumes", "space_group": "C2", "cell": {"a": 7.913, "b": 12.788, "c": 6.157, "beta": 112.84}, "sites": [["Fr", "2a", 0, 0, 0], ["Fr", "2b", 0, 0.2809, 0.5], ["Ga", "2a", 0, 0.6381, 0], ["Al", "2b", 0, 0.6435, 0.5], ["Se", "4c", 0.1828, 0.5365, 0.3478], ["Se", "4c", 0.183, 0.7449, 0.844]]}}, "values": {"formation_energy_eV_per_atom": -1.243, "energy_above_hull_meV_per_atom": 2, "band_gap_eV": 2.93, "gap_is_direct": false, "least_direct_gap_eV": 2.95, "density_g_per_cm3": 5.17, "volume_Å3_per_atom": 34.45, "magnetic_order": "none", "formation_energy_with_spin_orbit_eV_per_atom": -1.243, "band_gap_with_spin_orbit_eV": 2.93, "least_direct_gap_with_spin_orbit_eV": 2.95, "dimensions_of_bonding": 3, "is_polar": true, "nearest_neighbours_Å": {"Al–Se": 2.4, "Ga–Se": 2.41, "Fr–Se": 3.8}, "neighbours": {"Fr1": "8 Se (4 at 3.80, 2 at 3.84 and 2 at 3.87 Å)", "Fr2": "8 Se (2 at 3.80, 4 at 3.82 and 2 at 3.85 Å)", "Ga": "4 Se at 2.41 Å [GaSe₄ tetrahedron, angles 101 to 115°]", "Al": "4 Se at 2.40 Å [AlSe₄ tetrahedron, angles 101 to 114°]", "Se1": "1 Al at 2.40 Å, 1 Ga at 2.41 Å (Al–Se–Ga 79°) and 4 Fr (2 at 3.80, 1 at 3.84 and 1 at 3.85 Å)", "Se2": "1 Al at 2.40 Å, 1 Ga at 2.41 Å (Al–Se–Ga 79°) and 4 Fr (1 at 3.80, 2 at 3.82 and 1 at 3.87 Å)"}, "shortest_distances_of_other_pairs_Å": {"Ga–Al": 3.06}, "lowest_mixture_of_other_formulas": [{"formula": "FrAlSe2", "space_group": "C2/c", "share_of_atoms": 0.5, "formation_energy_eV_per_atom": -1.358, "structure_is_by_analogy": true}, {"formula": "FrGaSe2", "space_group": "C2/c", "share_of_atoms": 0.5, "formation_energy_eV_per_atom": -1.13, "structure_is_by_analogy": true}], "energy_above_that_mixture_meV_per_atom": 2}, "notes_on_the_results": {"notes": ["Through its 4 Se, Ga shares edges with 2 Al. Through its 4 Se, Al shares edges with 2 Ga. That count leaves out Fr.", "The formation energy is relative to bcc Fr (a calculated form, as the solid has never been made), α-Ga, fcc Al and trigonal Se.", "The relaxed crystal is itself among the listed phases, one built by analogy with a form of Cs₂GaAlSe₄.", "No moments survive from a start with parallel spins.", "The band gap is indirect, from a point near k = (0, 0.53, 0) to Γ. At their nearest, the two edges' k-points lie 0.26 Å⁻¹ apart. The least direct gap lies at Γ. Here k is in the reciprocal axes of the conventional cell."]}, "run_times": {"relaxation_and_ground_state": ["The learned potential PET-MAD, first guess at the structure, which DFT may not use (8 atoms): 11 s on 4 vCPUs (AMD EPYC).", "r²SCAN+rVV10 single point, 3 runs (8 atoms): from 16 s (24 k-points) to 97 s (36 k-points, spin-polarised) on 4 vCPUs, summing to 3.0 min.", "r²SCAN+rVV10 relaxation (8 atoms, 36 k-points, 9 steps): 4.0 min on 4 vCPUs (Intel Xeon).", "r²SCAN+rVV10 single point with band energies (8 atoms, 36 k-points, bands at 65 k-points): 11 s on 16 vCPUs (AMD EPYC).", "r²SCAN+rVV10 single point with band energies (8 atoms, 36 k-points, bands at 14 k-points): 22 s on 4 vCPUs (AMD EPYC).", "r²SCAN+rVV10+SOC single point with band energies (8 atoms, 24 k-points, bands at 11 k-points): 33 s on 16 vCPUs (AMD EPYC).", "Together these used 42 vCPU-minutes."]}}